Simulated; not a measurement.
{"material": "Fddd Ag₂SO₄(001) on P4/nmm PbClF(001)", "family": "junctions of semiconductors and insulators", "design": {"substrate": "PbClF", "film": "Ag2SO4", "fit": 1}, "method": "One abrupt interface between two stoichiometric slabs in vacuum, at 0 K, with the film strained to the substrate. Indices are on the axes of each space group's standard setting. Each crystal was relaxed beforehand in r²SCAN+rVV10 in VASP. The learned potential PET-MAD ranked its faces and endings, and with D3 chose the arrangement, and but for magnetic metals and some other magnets set the film's thinning and inner displacements and each slab's far face, which DFT holds as they are. r²SCAN+rVV10 in our DFT code (PAW, 480 eV, dipole correction) relaxed up to 6 Å on each side of the interface, and the same atoms of each slab alone, for up to three pairs of endings. The values are those of the pair with the highest work of separation less the cost of its two cuts, which is the potential's less what the bare slabs gain in DFT. Band edges are those of the unstrained bulk crystals in HSE06, plus any spin–orbit shift, lined up by the atoms' potentials in each slab's middle, and followed to the interface along any field there. The spin–orbit shifts of PbClF are HSE06's own, on that build. They're how far the whole zone's edges move, against the mean potential, when the coupling is turned on. The spin–orbit shifts of Ag₂SO₄ are from r²SCAN in VASP.", "check_against_measurements": {"summary": "The valence offsets were compared with published measurements on 103 pairs, whatever face was measured, and the conduction offsets on 40, many of them derived from measured gaps. They were 0.91 and 0.93 eV off (root mean square). Half of the valence offsets were within 0.38 eV, but 19 missed by over 1 eV, and the worst by 3.9 eV. Sorted afterwards, those with a face that is said to be made neutral by a partly filled plane, or with a warning of a field, did no better than predicting no change, and those with a gap of over 6 eV were about 1.2 eV off. The work and the dipole are unchecked. About a fifth of the library was added after this comparison: most of its magnets, ordered alloys and semimetals, every crystal of over 24 atoms, and those with Pr, Nd or a noble gas.", "properties": {"valence offset": {"bar": "missed, with a mean error in a change of 0.92 eV, against a bar of 0.35 and 1.76 for predicting no change", "least_change_taken_as_resolved": "0.95 eV"}, "conduction offset": {"bar": "missed, with a mean error in a change of 0.70 eV, against a bar of 0.35 and 1.42 for predicting no change", "least_change_taken_as_resolved": "0.95 eV"}}}, "known_limit": "Our DFT code often warns that a k-mesh, which is shifted off Γ, lacks the crystal's symmetry. For 107 bulk crystals with that warning, the HSE06 gaps were within 0.1 eV of VASP's. Its effect on the slabs is untested.", "warnings": ["Nothing tests how far the two crystals would react in time, or whether this interface could be grown. Other faces, endings or oxygen contents can give very different values."], "caution": "Some of these results are doubtful; see the notes after them.", "substrate": {"formula": "PbClF", "space_group": "P4/nmm", "lattice_lengths_A": [4.088, 4.088, 7.194], "face": "(001)", "cells_in_the_ending": 1, "outer_planes_before_relaxing": "Cl, Pb at 1.0 Å, F₂ at 2.5 Å", "on_the_relaxed_bare_face": "each element's outermost atom lies at a depth of 0.0 Å for Cl, 1.1 Å for Pb and 2.6 Å for F", "hse06_gap_eV": 4.19, "r2scan_rvv10_gap_without_spin_orbit_coupling_eV": 3.88, "spin_orbit_coupling_included": true, "bare_ionisation_energy_eV": 8.15, "bare_electron_affinity_eV": 3.96}, "film": {"formula": "Ag2SO4", "space_group": "Fddd", "lattice_lengths_A": [5.774, 10.155, 12.617], "face": "(001)", "cells_in_the_ending": 1, "outer_planes_before_relaxing": "O₂, Ag₂S at 0.9 Å, O₂ at 1.7 Å", "on_the_relaxed_bare_face": "each element's outermost atom lies at a depth of 0.0 Å for O, 0.8 Å for Ag and 0.8 Å for S", "note": "The lattice lengths are the unstrained crystal's, and the bare levels the strained film's.", "hse06_gap_eV": 3.16, "r2scan_rvv10_gap_without_spin_orbit_coupling_eV": 1.77, "spin_orbit_coupling_included": true, "bare_ionisation_energy_eV": 7.3, "bare_electron_affinity_eV": 4.14}, "fit": "3 cells of Ag₂SO₄(001) on 5 of PbClF(001), with [110] along [110], in 83.5 Å² and 216 atoms; the film is strained by −0.9% and −4.2% in the plane and +3.0% along its normal", "values": {"valence_offset_eV": 1.16, "conduction_offset_eV": 0.13, "work_of_separation_J_per_m2": 0.5, "shortest_distance_across_A": 2.69, "interface_dipole_eV": 0.31, "alignment": "between types I and II, as the two conduction edges are nearly level"}, "standard_errors": {}, "definitions": {"valence_offset_eV": "The film's valence edge less the substrate's.", "conduction_offset_eV": "The film's conduction edge less the substrate's.", "work_of_separation_J_per_m2": "The energy to part the interface into two relaxed slabs, with the film still strained.", "shortest_distance_across_A": "The shortest distance between an atom of the substrate and one of the film.", "interface_dipole_eV": "How far joining raises the film's levels against the substrate's, from where a common vacuum level puts them."}, "search": ["the learned potential PET-MAD, with D3's dispersion, relaxed 32 placings, and has a work of separation of 0.46 J/m² for this one", "PbClF ends, before relaxing and in one cell of its face, in Cl, Pb at 1.0 Å, F₂ at 2.5 Å", "Ag₂SO₄ ends, before relaxing and in one cell of its face, in O₂, Ag₂S at 0.9 Å, O₂ at 1.7 Å"], "other_endings": [], "bonding": "shortest distance across 2.69 Å (O–Pb, the film's atom first); contacts within 1.17 times their covalent radii and 0.7 Å of both atoms' shortest: Ag–Cl 4.8 per nm² at 2.76–2.89 Å", "structure": {"cell_A": [[4.088, 4.088, 0.0], [-12.263, 8.175, 0.0], [0.0, 0.0, 53.76]], "symbols": "Cl Pb F F Pb Cl Cl Pb F F Pb Cl Cl Pb F F Pb Cl Cl Pb F F Pb Cl Cl Pb F F Pb Cl Cl Pb F F Pb Cl Cl Pb F F Pb Cl Cl Pb F F Pb Cl Cl Pb F F Pb Cl Cl Pb F F Pb Cl Cl Pb F F Pb Cl Cl Pb F F Pb Cl Cl Pb F F Pb Cl Cl Pb F F Pb Cl Cl Pb F F Pb Cl O O Ag Ag S O O O O Ag Ag S O O O O Ag Ag S O O O O Ag Ag S O O O O Ag Ag S O O O O Ag Ag S O O O O Ag Ag S O O O O Ag Ag S O O O O Ag Ag S O O O O Ag Ag S O O O O Ag Ag S O O O O Ag Ag S O O O O Ag Ag S O O O O Ag Ag S O O O O Ag Ag S O O O O Ag Ag S O O O O Ag Ag S O O O O Ag Ag S O O", "substrate_atoms": 90, "positions_from_the_learned_potential_A": [[-6.13, 8.18, 7.14], [-8.18, 10.21, 8.22], [-8.17, 8.18, 9.72], [-6.13, 10.22, 9.72], [-6.13, 8.18, 11.2], [-8.18, 10.22, 12.27], [-6.13, 8.18, 14.41], [-8.18, 10.22, 15.46], [-8.18, 8.18, 16.94], [-6.13, 10.22, 16.94], [-6.13, 8.18, 18.42], [-8.18, 10.22, 19.46], [-6.13, 8.18, 21.61], [-8.12, 10.3, 22.7], [-8.06, 8.22, 24.17], [-6.07, 10.24, 24.2], [-6.14, 8.18, 25.65], [-8.02, 10.64, 26.67], [-2.04, 4.09, 7.14], [-4.09, 6.12, 8.22], [-4.09, 4.09, 9.72], [-2.04, 6.14, 9.72], [-2.04, 4.09, 11.2], [-4.09, 6.13, 12.27], [-2.04, 4.09, 14.41], [-4.09, 6.13, 15.46], [-4.09, 4.09, 16.94], [-2.04, 6.13, 16.94], [-2.04, 4.09, 18.42], [-4.09, 6.13, 19.46], [-2.04, 4.09, 21.61], [-4.16, 6.05, 22.7], [-4.2, 3.98, 24.14], [-2.13, 5.98, 24.15], [-2.1, 4.0, 25.65], [-4.25, 5.72, 26.68], [-6.13, 4.09, 7.14], [-8.18, 6.12, 8.22], [-4.09, 8.18, 9.72], [-6.13, 6.14, 9.72], [-6.13, 4.09, 11.2], [-8.18, 6.13, 12.27], [-2.04, 8.18, 14.41], [-8.18, 6.13, 15.46], [-4.09, 8.18, 16.94], [-6.13, 6.13, 16.94], [-2.04, 8.18, 18.42], [-8.18, 6.13, 19.46], [-2.04, 8.18, 21.61], [-8.18, 6.13, 22.69], [-4.2, 8.13, 24.18], [-6.19, 6.12, 24.21], [-2.13, 8.04, 25.72], [-8.18, 6.13, 26.79], [-10.21, 8.18, 7.14], [-0.01, 2.04, 8.22], [0.0, 0.01, 9.72], [2.05, 2.05, 9.72], [-10.22, 8.18, 11.2], [-0.0, 2.04, 12.27], [-10.22, 8.18, 14.41], [-0.0, 2.04, 15.46], [0.0, 0.0, 16.94], [2.04, 2.04, 16.94], [-10.22, 8.18, 18.42], [-0.0, 2.04, 19.46], [-10.22, 8.18, 21.61], [0.03, 2.09, 22.66], [-12.15, 8.29, 24.14], [2.14, 2.2, 24.15], [-10.13, 8.32, 25.72], [0.29, 2.25, 26.72], [2.05, 4.09, 7.14], [-0.01, 6.12, 8.22], [0.0, 4.09, 9.72], [-2.04, 2.05, 9.72], [2.04, 4.09, 11.2], [-0.0, 6.13, 12.27], [2.04, 4.09, 14.41], [-0.0, 6.13, 15.46], [-0.0, 4.09, 16.94], [-2.04, 2.04, 16.94], [2.04, 4.09, 18.42], [-0.0, 6.13, 19.46], [2.04, 4.09, 21.61], [-0.05, 6.08, 22.66], [0.01, 4.09, 24.15], [-2.04, 2.05, 24.08], [2.1, 4.18, 25.66], [-0.29, 5.93, 26.72], [-7.31, 8.61, 46.6], [-5.01, 7.76, 46.62], [-3.81, 5.93, 45.76], [-8.51, 10.44, 45.75], [-6.16, 8.18, 45.78], [-5.71, 9.31, 44.9], [-6.59, 7.05, 44.9], [-3.95, 6.42, 43.31], [-8.32, 9.93, 43.31], [-5.79, 9.77, 42.46], [-6.49, 6.59, 42.46], [-8.86, 8.86, 42.44], [-7.78, 8.33, 41.57], [-4.5, 8.03, 41.57], [-6.54, 5.99, 40.03], [-5.74, 10.37, 40.03], [-4.44, 8.62, 39.19], [-7.85, 7.74, 39.19], [-6.82, 10.9, 39.16], [-4.91, 6.52, 38.3], [-7.38, 9.84, 38.3], [-4.65, 9.15, 36.81], [-7.64, 7.2, 36.81], [-5.12, 7.05, 35.91], [-7.16, 9.3, 35.91], [2.72, 3.41, 35.94], [-8.46, 11.05, 35.07], [-3.82, 5.3, 35.07], [-7.31, 8.47, 33.47], [-4.96, 7.88, 33.48], [-3.84, 5.9, 32.64], [-8.43, 10.45, 32.64], [-6.14, 8.17, 32.6], [-5.87, 9.34, 31.73], [-6.4, 7.0, 31.74], [-3.46, 6.18, 30.04], [-8.8, 10.16, 30.06], [-5.66, 9.97, 29.27], [-6.61, 6.37, 29.28], [-8.79, 8.83, 29.4], [-7.47, 8.57, 28.79], [-4.81, 7.77, 28.79], [-1.86, 7.25, 46.6], [0.44, 6.39, 46.62], [1.64, 4.56, 45.76], [-7.15, 4.99, 45.75], [-0.7, 6.82, 45.78], [-4.35, 3.86, 44.9], [-1.14, 5.69, 44.9], [1.5, 5.06, 43.31], [-2.87, 8.57, 43.31], [-4.42, 4.32, 42.46], [-1.04, 5.23, 42.46], [-3.41, 7.5, 42.44], [-2.33, 6.96, 41.57], [-3.14, 2.58, 41.57], [-1.09, 4.63, 40.03], [-4.38, 4.92, 40.03], [-3.07, 3.17, 39.19], [-2.4, 6.37, 39.19], [-5.46, 5.45, 39.16], [0.54, 5.15, 38.3], [-6.02, 4.39, 38.3], [-3.28, 3.7, 36.81], [-2.19, 5.84, 36.81], [0.33, 5.69, 35.91], [-1.71, 7.94, 35.91], [-8.18, 6.13, 35.94], [-7.1, 5.6, 35.07], [1.63, 3.94, 35.07], [-1.84, 7.23, 33.57], [0.44, 6.4, 33.44], [1.68, 4.58, 32.6], [-7.13, 5.08, 32.73], [-0.75, 6.81, 32.64], [-4.47, 3.85, 31.74], [-1.25, 5.68, 31.83], [0.9, 5.8, 30.18], [-3.18, 8.56, 30.4], [-4.5, 4.2, 29.27], [-1.18, 5.19, 29.31], [-3.48, 7.51, 29.4], [-2.42, 7.57, 28.34], [-2.34, 3.24, 28.46], [-0.5, 1.8, 46.6], [-10.46, 9.12, 46.62], [-9.26, 7.29, 45.76], [-1.7, 3.63, 45.75], [0.66, 1.37, 45.78], [1.1, 2.5, 44.9], [0.22, 0.24, 44.9], [-9.4, 7.78, 43.31], [-1.51, 3.12, 43.31], [1.03, 2.95, 42.46], [-7.86, 12.04, 42.46], [-2.05, 2.05, 42.44], [-0.97, 1.51, 41.57], [-9.95, 9.39, 41.57], [-7.91, 11.44, 40.03], [1.07, 3.55, 40.03], [-9.89, 9.98, 39.19], [-1.04, 0.92, 39.19], [-0.01, 4.09, 39.16], [-10.36, 7.88, 38.3], [-0.57, 3.02, 38.3], [2.17, 2.34, 36.81], [3.26, 4.48, 36.81], [-10.57, 8.41, 35.91], [-0.35, 2.49, 35.91], [-2.73, 4.77, 35.94], [-1.65, 4.24, 35.07], [-9.27, 6.67, 35.07], [-0.44, 1.78, 33.44], [-10.43, 9.11, 33.57], [-9.24, 7.18, 32.74], [-1.69, 3.59, 32.59], [0.75, 1.36, 32.64], [1.25, 2.5, 31.83], [-11.89, 8.42, 31.74], [-9.1, 7.78, 30.39], [-0.89, 2.38, 30.18], [1.18, 3.0, 29.31], [-11.86, 8.05, 29.26], [-2.04, 2.05, 29.32], [2.35, 4.94, 28.46], [-9.85, 8.78, 28.35]], "relaxed_positions_A": [[-6.13, 8.18, 7.14], [-8.18, 10.21, 8.22], [-8.17, 8.18, 9.72], [-6.13, 10.22, 9.72], [-6.13, 8.18, 11.2], [-8.18, 10.22, 12.27], [-6.13, 8.18, 14.41], [-8.18, 10.22, 15.46], [-8.18, 8.18, 16.94], [-6.13, 10.22, 16.94], [-6.13, 8.18, 18.42], [-8.18, 10.22, 19.46], [-6.13, 8.18, 21.61], [-8.11, 10.3, 22.68], [-8.05, 8.22, 24.16], [-6.08, 10.23, 24.19], [-6.13, 8.18, 25.61], [-8.01, 10.66, 26.66], [-2.04, 4.09, 7.14], [-4.09, 6.12, 8.22], [-4.09, 4.09, 9.72], [-2.04, 6.14, 9.72], [-2.04, 4.09, 11.2], [-4.09, 6.13, 12.27], [-2.04, 4.09, 14.41], [-4.09, 6.13, 15.46], [-4.09, 4.09, 16.94], [-2.04, 6.13, 16.94], [-2.04, 4.09, 18.42], [-4.09, 6.13, 19.46], [-2.04, 4.09, 21.61], [-4.16, 6.05, 22.68], [-4.2, 3.97, 24.12], [-2.14, 5.98, 24.14], [-2.1, 4.0, 25.6], [-4.25, 5.69, 26.66], [-6.13, 4.09, 7.14], [-8.18, 6.12, 8.22], [-4.09, 8.18, 9.72], [-6.13, 6.14, 9.72], [-6.13, 4.09, 11.2], [-8.18, 6.13, 12.27], [-2.04, 8.18, 14.41], [-8.18, 6.13, 15.46], [-4.09, 8.18, 16.94], [-6.13, 6.13, 16.94], [-2.04, 8.18, 18.42], [-8.18, 6.13, 19.46], [-2.04, 8.18, 21.61], [-8.18, 6.13, 22.67], [-4.21, 8.13, 24.16], [-6.19, 6.12, 24.19], [-2.14, 8.02, 25.66], [-8.17, 6.13, 26.79], [-10.21, 8.18, 7.14], [-0.01, 2.04, 8.22], [0.0, 0.01, 9.72], [2.05, 2.05, 9.72], [-10.22, 8.18, 11.2], [0.0, 2.04, 12.27], [-10.22, 8.18, 14.41], [0.0, 2.04, 15.46], [0.0, 0.0, 16.94], [2.04, 2.04, 16.94], [-10.22, 8.18, 18.42], [0.0, 2.04, 19.46], [-10.22, 8.18, 21.61], [0.04, 2.09, 22.63], [-12.15, 8.29, 24.13], [2.14, 2.2, 24.14], [-10.12, 8.32, 25.66], [0.31, 2.27, 26.72], [2.05, 4.09, 7.14], [-0.01, 6.12, 8.22], [0.0, 4.09, 9.72], [-2.04, 2.05, 9.72], [2.04, 4.09, 11.2], [0.0, 6.13, 12.27], [2.04, 4.09, 14.41], [0.0, 6.13, 15.46], [0.0, 4.09, 16.94], [-2.04, 2.04, 16.94], [2.04, 4.09, 18.42], [0.0, 6.13, 19.46], [2.04, 4.09, 21.61], [-0.04, 6.09, 22.63], [0.0, 4.09, 24.13], [-2.04, 2.04, 24.05], [2.1, 4.18, 25.6], [-0.31, 5.91, 26.72], [-7.3, 8.6, 46.5], [-5.0, 7.75, 46.52], [-3.8, 5.92, 45.65], [-8.51, 10.44, 45.64], [-6.15, 8.18, 45.67], [-5.7, 9.31, 44.8], [-6.58, 7.04, 44.79], [-3.95, 6.42, 43.2], [-8.32, 9.93, 43.2], [-5.78, 9.76, 42.36], [-6.49, 6.58, 42.35], [-8.86, 8.85, 42.33], [-7.77, 8.32, 41.46], [-4.49, 8.03, 41.47], [-6.54, 5.98, 39.92], [-5.73, 10.36, 39.93], [-4.43, 8.61, 39.08], [-7.84, 7.73, 39.09], [-6.82, 10.9, 39.06], [-4.9, 6.51, 38.19], [-7.37, 9.83, 38.19], [-4.64, 9.15, 36.7], [-7.63, 7.2, 36.7], [-5.11, 7.05, 35.81], [-7.15, 9.3, 35.81], [2.72, 3.41, 35.83], [-8.46, 11.05, 34.96], [-3.81, 5.3, 34.97], [-7.31, 8.47, 33.4], [-4.97, 7.87, 33.4], [-3.83, 5.9, 32.55], [-8.43, 10.45, 32.55], [-6.14, 8.17, 32.52], [-5.87, 9.34, 31.65], [-6.4, 7.0, 31.65], [-3.46, 6.17, 30.01], [-8.8, 10.17, 30.01], [-5.64, 9.97, 29.21], [-6.62, 6.37, 29.22], [-8.77, 8.84, 29.36], [-7.45, 8.59, 28.75], [-4.81, 7.75, 28.75], [-1.85, 7.24, 46.5], [0.45, 6.39, 46.52], [1.65, 4.56, 45.65], [-7.14, 4.99, 45.64], [-0.7, 6.82, 45.67], [-4.34, 3.86, 44.8], [-1.13, 5.68, 44.79], [1.5, 5.06, 43.2], [-2.87, 8.57, 43.2], [-4.42, 4.31, 42.36], [-1.04, 5.22, 42.35], [-3.41, 7.49, 42.33], [-2.32, 6.96, 41.46], [-3.13, 2.58, 41.47], [-1.09, 4.62, 39.92], [-4.37, 4.91, 39.93], [-3.07, 3.16, 39.08], [-2.39, 6.37, 39.09], [-5.45, 5.45, 39.06], [0.55, 5.15, 38.19], [-6.01, 4.38, 38.19], [-3.28, 3.7, 36.7], [-2.18, 5.84, 36.7], [0.34, 5.69, 35.81], [-1.7, 7.94, 35.81], [-8.18, 6.13, 35.83], [-7.09, 5.6, 34.96], [1.64, 3.94, 34.97], [-1.84, 7.22, 33.49], [0.44, 6.41, 33.37], [1.71, 4.59, 32.51], [-7.12, 5.07, 32.66], [-0.76, 6.8, 32.57], [-4.48, 3.84, 31.67], [-1.26, 5.66, 31.76], [0.9, 5.76, 30.17], [-3.19, 8.56, 30.36], [-4.5, 4.19, 29.22], [-1.18, 5.22, 29.25], [-3.49, 7.51, 29.36], [-2.43, 7.57, 28.3], [-2.38, 3.23, 28.45], [-0.49, 1.79, 46.5], [-10.46, 9.12, 46.52], [-9.25, 7.29, 45.65], [-1.69, 3.63, 45.64], [0.66, 1.37, 45.67], [1.11, 2.5, 44.8], [0.23, 0.23, 44.79], [-9.4, 7.78, 43.2], [-1.5, 3.12, 43.2], [1.03, 2.95, 42.36], [-7.85, 12.03, 42.35], [-2.04, 2.04, 42.33], [-0.96, 1.51, 41.46], [-9.94, 9.39, 41.47], [-7.9, 11.43, 39.92], [1.08, 3.55, 39.93], [-9.88, 9.98, 39.08], [-1.03, 0.92, 39.09], [-0.0, 4.08, 39.06], [-10.35, 7.88, 38.19], [-0.56, 3.02, 38.19], [2.17, 2.34, 36.7], [3.27, 4.47, 36.7], [-10.56, 8.41, 35.81], [-0.34, 2.49, 35.81], [-2.73, 4.77, 35.83], [-1.64, 4.23, 34.96], [-9.26, 6.66, 34.97], [-0.44, 1.77, 33.36], [-10.43, 9.12, 33.5], [-9.24, 7.18, 32.66], [-1.71, 3.58, 32.51], [0.76, 1.37, 32.57], [1.26, 2.51, 31.76], [-11.88, 8.43, 31.66], [-9.07, 7.78, 30.36], [-0.9, 2.42, 30.16], [1.19, 2.96, 29.25], [-11.86, 8.06, 29.22], [-2.04, 2.04, 29.3], [2.38, 4.95, 28.45], [-9.84, 8.78, 28.31]], "largest_force_eV_per_A": 0.1}, "notes_on_the_results": {"warnings": ["The comparison with measurements had no search of the whole zone, and took every spin–orbit shift from r²SCAN, so it doesn't test how the edges of PbClF are found here."]}, "run_times": ["structure search with the learned potential PET-MAD and D3 (216 atoms): 1,154 s on 16 vCPUs (AMD EPYC).", "r²SCAN+rVV10 potentials and edges of a bulk crystal in our DFT code, 2 runs (6 to 14 atoms): 6 to 7 s each on 16 vCPUs (AMD EPYC).", "HSE06 band edges of a bulk crystal in our DFT code, 2 runs (6 to 14 atoms): 7 to 24 s each on 16 vCPUs (AMD EPYC).", "r²SCAN+rVV10 relaxation of a slab in our DFT code, 3 runs (90 to 216 atoms): 111 to 2,297 s each on 16 vCPUs (AMD EPYC, Intel Xeon).", "r²SCAN+rVV10 single point of a slab in our DFT code, 3 runs (90 to 216 atoms): 44 to 411 s each on 16 vCPUs (AMD EPYC, Intel Xeon).", "HSE06 band edges of PbClF, at listed points and over the zone, in our DFT code (6 atoms): 9 s on 16 vCPUs (AMD EPYC).", "HSE06 band edges of PbClF over the zone, without and with spin–orbit coupling, each started from r²SCAN, in our DFT code (6 atoms): 44 s on 16 vCPUs (Intel Xeon).", "HSE06 band edges of Ag₂SO₄, at listed points and over the zone, in our DFT code (14 atoms): 24 s on 16 vCPUs (AMD EPYC)."]}